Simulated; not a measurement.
{"formula": "MgZr4Te8", "space_group": "C2/m", "property": "orbital make-up of the electronic states", "method": {"name": "r²SCAN+rVV10, with Löwdin's projections of the states", "program": "our DFT code", "known_error": "In our tests on 61 crystals, our DFT code and VASP agreed within 0.05 eV on a centre and 1 point on a share nine times in ten, but another choice of orbitals often changes a share by 10 to 60% of itself, and typically moves a centre by 0.1 eV, or by 0.3 for an early metal's d and 0.7 for a metal's p."}, "notes": ["Our DFT code projects the states on free atoms' orbitals, made orthogonal by Löwdin's method, and our own script averages over energy, so counts and shares are approximate.", "A shell's centre is the mean energy of the middle 80% of its filled states, over all its element's atoms, and its marks are the means around their 10% and 90% points. Its count includes its share of the bonds, so a formally empty shell has one too.", "Energies are from the Fermi level, and states are counted down to −17 eV. A shell may have gaps between its marks, so its centre is a mean and needn't be a level. Weight in a distant band can pull a mark far out, and the centre too.", "Densities of states are of both spins, and are converged to about 5%, except beside narrow peaks and in dips. Those at the Fermi level are averaged over about 0.1 eV, so beside a steep edge they take in its tail.", "The rest of the states lies in shells that aren't named, such as most elements' outer s, or in no orbital, as between the atoms. Most metals' empty p shells aren't projected on, so their neighbours' counts and shares take in part of that weight.", "These states are calculated without spin–orbit coupling, which would split Te 5p."], "values": {"filled_shells": {"Zr 4d": {"electrons_per_atom": 3.0, "centre_eV": -2.98, "lower_mark_eV": null, "upper_mark_eV": -0.6}, "Te 5s": {"electrons_per_atom": 1.8, "centre_eV": -11.59, "lower_mark_eV": -12.2, "upper_mark_eV": -9.3}, "Te 5p": {"electrons_per_atom": 4.5, "centre_eV": -3.2, "lower_mark_eV": -4.9, "upper_mark_eV": -1.6}}, "states_at_the_fermi_level_per_eV_per_atom": 0.4, "mean_states_per_eV_per_atom_in_ranges_from_the_fermi_level": {"−1.5 to 0 eV": 0.24, "−0.3 to 0 eV": 0.38, "0 to 0.3 eV": 0.51, "0 to 1.5 eV": 0.62}, "shares_at_the_fermi_level_percent": {"Zr 4d": 75, "Te 5p": 18, "Te 5s": 1, "the rest": 5}, "states_at_the_fermi_level_per_eV_per_atom_of_its_element": {"Zr 4d": 0.97, "Te 5s": 0.008, "Te 5p": 0.12}}, "structure": {"cell": {"a": 13.832, "b": 8.001, "c": 9.744, "beta": 134.85}, "sites": [["Mg", "2a", 0, 0, 0], ["Zr", "4h", 0, 0.2624, 0.5], ["Zr", "4i", 0.2549, 0, 0.5011], ["Te", "4i", 0.0436, 0, 0.7498], ["Te", "4i", 0.452, 0, 0.2353], ["Te", "8j", 0.2059, 0.2553, 0.2408]], "relaxed_in": "r²SCAN+rVV10", "starting_structure": "a guess, made by putting other elements into another crystal's structure, and relaxing or resizing it with learned potentials"}, "ground_state": {"method": "r²SCAN+rVV10", "program": "our DFT code", "energy_above_hull_meV_per_atom": 4, "magnetic_order": "none"}, "notes_on_the_results": {"notes": ["Part of Zr 4d lies far down, among the s bands, which pull its lower mark down to −7.6 eV, so that isn't given as a value.", "Within 1.5 eV of the Fermi level the density of states, per eV and atom and averaged over about 0.1 eV, is highest (0.84) at the upper end of that range. Within 1.5 eV of the Fermi level it is lowest (0.10) at −0.60 eV."]}, "run_times": {"this_property": ["Our DFT code, r²SCAN+rVV10 single point with density of states (13 atoms, 6×6×6 k-mesh, 11×11×11 k-mesh for the density of states): 1.8 min on 16 vCPUs (AMD EPYC)."]}}